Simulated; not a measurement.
{"series": "Paramagnetic pairs with a vacancy of N in orthorhombic Si₂N₂O, at the charge -1", "what_changes": "its partner (a small v is a vacancy)", "about": "These values are gathered from the members' own records, and the series may have further members that aren't given here. A pair of members is compared in the methods that have both. The methods disagree on it if two put it in opposite orders, each by more than any stated margin, and it's otherwise too close to tell if one is within that margin. Signs are counted likewise. A percentage is null where the mean size is within the margin. Agreement between methods doesn't show that they're right.", "quantities": [{"quantity": "the principal hyperfine coupling of ¹⁴N, for the shell and along the axis where it's largest in HSE06, in MHz", "methods_and_checks": ["These are calculated by DFT in VASP, in HSE06, a dielectric-dependent PBE0, r²SCAN and PBEsol, all at HSE06's static structure, with no spin–orbit coupling. Even in the hybrids, a small isotropic part can be off by tens of per cent or more for that reason, as each record's tests on radicals show. Each cell has one k-point. For the same spin density a coupling goes as 1/S. Against measured couplings, HSE06's median error in size was 7% for nuclei other than transition-metal guests' own, which passed our check, and 39% for those, which missed it: d³ and d⁵ ions were too small, and the d⁷ and d⁸ ions of Co, Ni and Cu too large."], "members": [{"member": "Al_Si, S = 1/2", "HSE06": 30.9, "DD-PBE0": 31.2, "r²SCAN": 33.0, "PBEsol": 29.7}, {"member": "B_Si, S = 1/2", "note": "never the lowest charge", "HSE06": 31.6, "DD-PBE0": 32.2, "r²SCAN": 31.6, "PBEsol": 29.5}, {"member": "C_N, S = 1/2", "HSE06": 30.6, "DD-PBE0": 31.0, "r²SCAN": 32.5, "PBEsol": 29.1}, {"member": "F_O, S = 1/2", "HSE06": 32.1, "DD-PBE0": 32.8, "r²SCAN": 33.6, "PBEsol": 28.9}, {"member": "H_i, S = 1/2", "note": "never the lowest charge", "HSE06": 42.7, "DD-PBE0": 43.1, "r²SCAN": 44.3, "PBEsol": 41.0}, {"member": "O_N, S = 1/2", "HSE06": 67.7, "DD-PBE0": 67.8, "r²SCAN": 69.3, "PBEsol": 65.8}], "agreement": {"margin": 1.0, "all methods": {"on_each_member's_sign": {"agree": 6, "disagree": 0}, "on_each_pair's_order": {"agree": 9, "disagree": 0, "too_close_to_tell": 6}}, "DD-PBE0 against HSE06": {"on_each_member's_sign": {"agree": 6, "disagree": 0}, "on_each_pair's_order": {"agree": 11, "disagree": 0, "too_close_to_tell": 4}, "mean_difference": 0.417, "mean_absolute_difference_as_percent_of_the_mean_size": 1.1, "mean_absolute_difference_in_changes_between_members_as_percent_of_their_mean_size": 1.8}, "r²SCAN against HSE06": {"on_each_member's_sign": {"agree": 6, "disagree": 0}, "on_each_pair's_order": {"agree": 10, "disagree": 0, "too_close_to_tell": 5}, "mean_difference": 1.45, "mean_absolute_difference_as_percent_of_the_mean_size": 3.7, "mean_absolute_difference_in_changes_between_members_as_percent_of_their_mean_size": 5.3}, "PBEsol against HSE06": {"on_each_member's_sign": {"agree": 6, "disagree": 0}, "on_each_pair's_order": {"agree": 9, "disagree": 0, "too_close_to_tell": 6}, "mean_difference": -1.93, "mean_absolute_difference_as_percent_of_the_mean_size": 4.9, "mean_absolute_difference_in_changes_between_members_as_percent_of_their_mean_size": 5.4}}}, {"quantity": "the principal hyperfine coupling of ¹⁷O, for the shell and along the axis where it's largest in HSE06, in MHz", "methods_and_checks": ["These are calculated by DFT in VASP, in HSE06, a dielectric-dependent PBE0, r²SCAN and PBEsol, all at HSE06's static structure, with no spin–orbit coupling. Even in the hybrids, a small isotropic part can be off by tens of per cent or more for that reason, as each record's tests on radicals show. Each cell has one k-point. For the same spin density a coupling goes as 1/S. Against measured couplings, HSE06's median error in size was 7% for nuclei other than transition-metal guests' own, which passed our check, and 39% for those, which missed it: d³ and d⁵ ions were too small, and the d⁷ and d⁸ ions of Co, Ni and Cu too large."], "members": [{"member": "Al_Si, S = 1/2", "HSE06": -41.6, "DD-PBE0": -41.5, "r²SCAN": -42.8, "PBEsol": -41.9}, {"member": "B_Si, S = 1/2", "note": "never the lowest charge", "HSE06": -63.8, "DD-PBE0": -64.1, "r²SCAN": -69.7, "PBEsol": -62.1}, {"member": "C_N, S = 1/2", "HSE06": -45.3, "DD-PBE0": -45.9, "r²SCAN": -47.8, "PBEsol": -42.0}, {"member": "F_O, S = 1/2", "HSE06": -22.8, "DD-PBE0": -22.4, "r²SCAN": -23.9, "PBEsol": -24.5}, {"member": "H_i, S = 1/2", "note": "never the lowest charge", "HSE06": -15.6, "DD-PBE0": -15.6, "r²SCAN": -18.2, "PBEsol": -15.5}, {"member": "O_N, S = 1/2", "HSE06": -31.7, "DD-PBE0": -31.7, "r²SCAN": -31.1, "PBEsol": -31.4}], "agreement": {"margin": 1.0, "all methods": {"on_each_member's_sign": {"agree": 6, "disagree": 0}, "on_each_pair's_order": {"agree": 14, "disagree": 0, "too_close_to_tell": 1}}, "DD-PBE0 against HSE06": {"on_each_member's_sign": {"agree": 6, "disagree": 0}, "on_each_pair's_order": {"agree": 15, "disagree": 0}, "mean_difference": -0.0667, "mean_absolute_difference_as_percent_of_the_mean_size": 0.6, "mean_absolute_difference_in_changes_between_members_as_percent_of_their_mean_size": 1.9}, "r²SCAN against HSE06": {"on_each_member's_sign": {"agree": 6, "disagree": 0}, "on_each_pair's_order": {"agree": 15, "disagree": 0}, "mean_difference": -2.12, "mean_absolute_difference_as_percent_of_the_mean_size": 6.3, "mean_absolute_difference_in_changes_between_members_as_percent_of_their_mean_size": 12.0}, "PBEsol against HSE06": {"on_each_member's_sign": {"agree": 6, "disagree": 0}, "on_each_pair's_order": {"agree": 14, "disagree": 0, "too_close_to_tell": 1}, "mean_difference": 0.567, "mean_absolute_difference_as_percent_of_the_mean_size": 3.4, "mean_absolute_difference_in_changes_between_members_as_percent_of_their_mean_size": 9.8}}}, {"quantity": "the principal hyperfine coupling of ²⁹Si, for the shell and along the axis where it's largest in HSE06, in MHz", "methods_and_checks": ["These are calculated by DFT in VASP, in HSE06, a dielectric-dependent PBE0, r²SCAN and PBEsol, all at HSE06's static structure, with no spin–orbit coupling. Even in the hybrids, a small isotropic part can be off by tens of per cent or more for that reason, as each record's tests on radicals show. Each cell has one k-point. For the same spin density a coupling goes as 1/S. Against measured couplings, HSE06's median error in size was 7% for nuclei other than transition-metal guests' own, which passed our check, and 39% for those, which missed it: d³ and d⁵ ions were too small, and the d⁷ and d⁸ ions of Co, Ni and Cu too large."], "members": [{"member": "Al_Si, S = 1/2", "HSE06": -786.0, "DD-PBE0": -799.0, "r²SCAN": -796.0, "PBEsol": -735.0}, {"member": "B_Si, S = 1/2", "note": "never the lowest charge", "HSE06": -514.0, "DD-PBE0": -520.0, "r²SCAN": -502.0, "PBEsol": -490.0}, {"member": "C_N, S = 1/2", "HSE06": -896.0, "DD-PBE0": -910.0, "r²SCAN": -918.0, "PBEsol": -829.0}, {"member": "F_O, S = 1/2", "HSE06": -567.0, "DD-PBE0": -575.0, "r²SCAN": -568.0, "PBEsol": -532.0}, {"member": "H_i, S = 1/2", "note": "never the lowest charge", "HSE06": -414.0, "DD-PBE0": -416.0, "r²SCAN": -424.0, "PBEsol": -393.0}, {"member": "O_N, S = 1/2", "HSE06": -511.0, "DD-PBE0": -516.0, "r²SCAN": -488.0, "PBEsol": -472.0}], "agreement": {"margin": 1.0, "all methods": {"on_each_member's_sign": {"agree": 6, "disagree": 0}, "on_each_pair's_order": {"agree": 15, "disagree": 0}}, "DD-PBE0 against HSE06": {"on_each_member's_sign": {"agree": 6, "disagree": 0}, "on_each_pair's_order": {"agree": 15, "disagree": 0}, "mean_difference": -8.0, "mean_absolute_difference_as_percent_of_the_mean_size": 1.3, "mean_absolute_difference_in_changes_between_members_as_percent_of_their_mean_size": 2.6}, "r²SCAN against HSE06": {"on_each_member's_sign": {"agree": 6, "disagree": 0}, "on_each_pair's_order": {"agree": 15, "disagree": 0}, "mean_difference": -1.33, "mean_absolute_difference_as_percent_of_the_mean_size": 2.1, "mean_absolute_difference_in_changes_between_members_as_percent_of_their_mean_size": 9.1}, "PBEsol against HSE06": {"on_each_member's_sign": {"agree": 6, "disagree": 0}, "on_each_pair's_order": {"agree": 15, "disagree": 0}, "mean_difference": 39.5, "mean_absolute_difference_as_percent_of_the_mean_size": 6.4, "mean_absolute_difference_in_changes_between_members_as_percent_of_their_mean_size": 9.6}}}]}